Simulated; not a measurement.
{"reaction": "SiH(N(CH3)2)3 + OH → Si(N(CH3)2)3 + H2O", "what": "Abstraction in the gas: OH takes H from Si.", "about": "One reaction of two uncharged molecules in the gas. The first is a precursor for atomic layer or chemical vapour deposition, a fragment of one or the product of its earlier exchanges, and the other a co-reactant, etchant, by-product or radical that it may meet. Such reactions run where doses overlap, and are only analogues of those on a surface. The reaction was listed by rule, so the same pair may react faster in another way, and its molecules may never have been made. Each is taken as a monomer, though some, such as BH3 and many of Al's, dimerise. Formulas show which atoms are joined, and no multiple bonds.", "method": {"program": "PySCF 2.15.1, in Gaussian basis sets with density fitting. Elements beyond Kr have scalar-relativistic core potentials, and lighter ones no relativity.", "search": "The learned potential OrbMol-v2 searched each molecule's shapes, conformers and spins. It sought the path from random guesses with the bonds half made, and by drawing the free molecules together, and followed each saddle down on both sides. Isomers of one complex are taken to interconvert freely.", "structures": "The lowest few forms of each molecule and the lowest path's saddles were relaxed in ωB97X-D3(BJ), in def2-TZVP with def2-SVP on C and H. So were that path's intermediates, and the reactants' complex and the deepest one where the potential binds them by over 34 kJ/mol, in one whole spin. That functional also gave the harmonic vibrations (by finite differences), the dipoles, the Mayer bond orders and the Hirshfeld charges, whose free atoms are spherical, spin-restricted Hartree–Fock ones.", "energies": "Single points on those structures in def2-TZVPD, with no counterpoise correction. ωB97M-V is the main method, and each molecule has the spin that is lowest in it. Open shells are unrestricted, and so is a singlet saddle, pair's complex or molecule with a partly filled d shell, where ωB97X-D3(BJ) finds that lower. Those states were tested for stability only in that functional, from which the others start. The d⁰ molecules of Cr, Ru and Os were tested too, unless a doubt says otherwise, but are taken as open shells only where all four functionals prefer that by 8 kJ/mol or more, since exact exchange favours it. Other singlet molecules are restricted and untested. r²SCAN has no exact exchange, and usually puts barriers too low. Spin–orbit coupling is left out, but for the levels of free O, OH and halogen atoms, which are from separate first-order PBE0 runs in our DFT code.", "thermal_terms": "Ideal gases at 1 bar, of rigid rotors with unscaled harmonic vibrations, each in one conformer. The entropy of modes under about 100 cm⁻¹ is damped by Grimme's formula. All the methods share these terms.", "rates": "Transition-state theory from the free reactants over each saddle, with Eckart's tunnelling. That is in series with their meeting, as hard spheres 5 Å across, and with the products' parting, by detailed balance with such a meeting (or for a single product, with its falling apart at kT/h). They're forward rates, in the limit of high pressure, with any complex in a steady state. An error of 10 kJ/mol changes one eightfold at 300 °C. The shared entropies' error can be tenfold too, and isn't in the spread."}, "known_errors": ["Against measurements on small molecules, ωB97M-V missed three of our five marks. Its reaction enthalpies are off by 7 kJ/mol on average (8%) in 27 cases with no transition metal, which passed, and by 20 (24%) in 14 with one, which missed. Its 16 rates of abstraction are off threefold on average, which passed. Its 12 other rates are off twentyfold, and their changes between like cases by 106%, which missed. The worst are its only two of transition metals: Ti(NMe2)4 with NH3 is ten million times too slow, for no known reason, and Fe(CO)4 with H2, which changes spin, 20,000 times too fast. Its 20 activation energies are off by 7 kJ/mol (42%), which missed. In that order CCSD(T), which lacks that Ti case, is off by 6%, 16%, elevenfold, eightfold and 21%. Four more cases have no calculated rate. Nearly all the rates are of silanes and germanes, and none is of Mo, W, Ru, Rh or Ir, nor of an exchange between centres, a silylation, an addition to an oxo or a transfer of O.", "In 47 random cases with a rate, most of them small, a separate search from other random starts gave one over ten times higher in 1 (2%), by 300,000 times, and over ten times lower in 2.", "DFT refines only the potential's lowest saddle for a stage, unless that fails. "], "molecules": {"SiH(N(CH3)2)3": {"spin": "singlet", "reacting_bonds": ["Si–H 1.49 Å, order 0.97"], "charges_e": ["Si +0.41"], "dipole_D": 1.03, "symmetry_number": 3}, "OH": {"spin": "doublet", "dipole_D": 1.75, "symmetry_number": 1}, "Si(N(CH3)2)3": {"spin": "doublet", "dipole_D": 1.0, "symmetry_number": 3}, "H2O": {"spin": "singlet", "reacting_bonds": ["O–H 0.96 Å, order 1.00"], "dipole_D": 2.05, "symmetry_number": 2}}, "reaction_enthalpy_at_298_K_kJ_mol": {"ωB97M-V": -88.7, "PW6B95-D3(BJ)": -99.6, "PBE0-D3(BJ)": -103.4, "r²SCAN-D4": -105.6, "range": "16.9 kJ/mol, 17% of their mean size", "signs": "agree"}, "of_which_zero_point_kJ_mol": 8.0, "reaction_entropy_at_298_K_J_mol_K": 25.5, "ωB97M-V_reaction_free_energy_at_1_bar_kJ_mol": {"100 °C": -97.9, "200 °C": -100.1, "300 °C": -102.1, "400 °C": -103.9}, "paths": [{"whole_spin": "doublet", "tries": 224, "path": "The lowest found. A lower one may exist.", "stages": [{"imaginary_mode_cm-1": "139i", "enthalpy_over_the_free_reactants_at_298_K_kJ_mol": {"ωB97M-V": -14.8, "PW6B95-D3(BJ)": -23.7, "PBE0-D3(BJ)": -24.9, "r²SCAN-D4": -35.1, "range": "20.3 kJ/mol, 82% of their mean size", "signs": "agree"}, "of_which_zero_point_kJ_mol": 5.7, "entropy_at_298_K_J_mol_K": -134.1, "parting": ["Si–H 1.52 Å, order 0.86"], "forming": ["O–H 1.74 Å, order 0.15"], "other_bonds_between_the_two": ["Si–O 2.91 Å, order 0.16"], "charge_on_the_first_reactants_atoms_e": 0.1, "spin_on_them": 0.2, "structure_Å": "C 0.00 0.00 0.00; H 1.09 0.14 -0.08; H -0.33 -0.61 -0.87; H -0.20 -0.59 0.91; N -0.67 1.28 0.04; C -2.11 1.21 0.13; H -2.54 2.22 0.21; H -2.56 0.72 -0.76; H -2.43 0.64 1.03; Si 0.10 2.78 -0.28; H -0.44 3.83 0.69; N 1.79 2.69 0.03; C 2.26 2.36 1.36; H 1.48 2.59 2.11; H 3.16 2.94 1.62; H 2.52 1.29 1.46; C 2.77 2.48 -1.02; H 2.34 2.76 -1.99; H 3.09 1.42 -1.08; H 3.67 3.09 -0.85; N -0.24 3.33 -1.86; C -0.03 4.71 -2.24; H 0.07 5.34 -1.34; H -0.89 5.10 -2.83; H 0.88 4.84 -2.86; C -0.50 2.43 -2.97; H -0.69 1.42 -2.60; H 0.34 2.39 -3.68; H -1.40 2.76 -3.54; O 0.40 5.26 1.21; H 1.24 4.86 0.91"}]}], "rates": {"°C": [100, 200, 300, 400], "log10_rate_constant_cm3_per_molecule_and_s": {"ωB97M-V": [-11.4, -11.7, -11.8, -11.9], "PW6B95-D3(BJ)": [-10.2, -10.7, -11.0, -11.2], "PBE0-D3(BJ)": [-10.0, -10.6, -10.9, -11.1], "r²SCAN-D4": [-9.3, -9.6, -10.0, -10.4], "range": [2.1, 2.1, 1.8, 1.5]}, "ωB97M-V_log10_chance_per_collision": [-2.1, -2.5, -2.7, -2.8], "ωB97M-V_limited_at_300_°C_by": "a saddle", "ωB97M-V_tunnelling_factor_at_the_highest_saddle": [1.0, 1.0, 1.0, 1.0]}, "doubts": ["Some of these results are doubtful; see the notes after them."], "notes_on_the_results": {"doubts": ["Its highest saddle lies below the free reactants in electronic energy, where transition-state theory overstates the rate. No barrier was sought on the way into the complex before it."]}, "run_times": ["search over shapes, conformers and spins, with the learned potential OrbMol-v2, 2 runs (28 to 29 atoms): 83 to 133 s each on 16 vCPUs (AMD EPYC).", "ωB97X-D3(BJ) relaxations and vibrations, and single points in four functionals, in PySCF, 2 runs (28 to 29 atoms): 1,733 to 2,529 s each on 16 vCPUs (AMD EPYC).", "search over shapes, conformers and spins, with the learned potential OrbMol-v2, 2 runs (2 to 3 atoms): 9 to 13 s each on 4 vCPUs (Intel Xeon).", "ωB97X-D3(BJ) relaxations and vibrations, and single points in four functionals, in PySCF, 2 runs (2 to 3 atoms): 7 to 18 s each on 4 vCPUs (AMD EPYC).", "search for a reaction's path, with the learned potential OrbMol-v2, 2 runs (31 atoms): 991 to 1,815 s each on 16 vCPUs (AMD EPYC, Intel Xeon).", "ωB97X-D3(BJ) saddle search and vibrations, and single points in four functionals, in PySCF (31 atoms): 5,038 s on 16 vCPUs (Intel Xeon)."]}